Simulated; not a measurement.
{"formula": "Ca2RhAg3", "space_group": "R-3m", "property": "Bader charges", "method": {"name": "r²SCAN, with Bader's analysis of the density", "program": "our DFT code", "known_error": "In our tests on over 100 crystals, our DFT code's and VASP's mean charges of an element differed by 0.01 e in the median, and by about 0.3 e at most, in perchlorates, where our DFT code's match a calculation with all the electrons."}, "notes": ["A Bader charge is not an oxidation state: in a salt it's usually smaller, and in an alloy it also counts how the atoms share the space.", "Our own script averages the atoms' charges, and gives any maximum of the density on a bond between two like atoms of a non-metal or metalloid to those atoms.", "Electrons between the atoms, as in an electride, count as an atom's unless the density has a maximum there."], "structure": {"cell": {"a": 5.505, "c": 14.012}, "sites": [["Ca", "6c", 0, 0, 0.3715], ["Rh", "3a", 0, 0, 0], ["Ag", "9d", 0.5, 0, 0.5]], "relaxed_in": "r²SCAN", "starting_structure": "a guess, made by putting other elements into another crystal's structure, and relaxing or resizing it with learned potentials"}, "values": {"mean_charges_e": {"Ca": 1.33, "Rh": -1.05, "Ag": -0.54}, "mean_basin_volumes_Å3": {"Ca": 14.6, "Rh": 25.6, "Ag": 22.6}}, "ground_state": {"method": "r²SCAN", "program": "our DFT code", "energy_above_hull_meV_per_atom": 28, "magnetic_order": "none"}, "run_times": {"this_property": ["Our DFT code, r²SCAN single point with Bader charges (6 atoms, 9×9×9 k-mesh): 17 s on 4 vCPUs (AMD EPYC)."]}}